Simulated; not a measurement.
{"material": "Cmc2₁ Ge₂ON₂(100) on Fdd2 Au₂O₃(010)", "family": "junctions of semiconductors and insulators", "design": {"substrate": "Au2O3", "film": "Ge2ON2", "fit": 1}, "method": "One abrupt interface between two stoichiometric slabs in vacuum, at 0 K, with the film strained to the substrate. Indices are on the axes of each space group's standard setting. Each crystal was relaxed beforehand in r²SCAN+rVV10 in VASP. The learned potential PET-MAD ranked its faces and endings, and with D3 chose the arrangement, and but for magnetic metals and some other magnets set the film's thinning and inner displacements and each slab's far face, which DFT holds as they are. r²SCAN+rVV10 in our DFT code (PAW, 480 eV, dipole correction) relaxed up to 6 Å on each side of the interface, and the same atoms of each slab alone, for up to three pairs of endings. The values are those of the pair with the highest work of separation less the cost of its two cuts, which is the potential's less what the bare slabs gain in DFT. Band edges are those of the unstrained bulk crystals in HSE06, plus any spin–orbit shift from r²SCAN in VASP, lined up by the atoms' potentials in each slab's middle, and followed to the interface along any field there.", "check_against_measurements": {"summary": "The valence offsets were compared with published measurements on 103 pairs, whatever face was measured, and the conduction offsets on 40, many of them derived from measured gaps. They were 0.91 and 0.93 eV off (root mean square). Half of the valence offsets were within 0.38 eV, but 19 missed by over 1 eV, and the worst by 3.9 eV. Sorted afterwards, those with a face that is said to be made neutral by a partly filled plane, or with a warning of a field, did no better than predicting no change, and those with a gap of over 6 eV were about 1.2 eV off. The work and the dipole are unchecked. About a fifth of the library was added after this comparison: most of its magnets, ordered alloys and semimetals, every crystal of over 24 atoms, and those with Pr, Nd or a noble gas.", "properties": {"valence offset": {"bar": "missed, with a mean error in a change of 0.92 eV, against a bar of 0.35 and 1.76 for predicting no change", "least_change_taken_as_resolved": "0.95 eV"}, "conduction offset": {"bar": "missed, with a mean error in a change of 0.70 eV, against a bar of 0.35 and 1.42 for predicting no change", "least_change_taken_as_resolved": "0.95 eV"}}}, "known_limit": "Our DFT code often warns that a k-mesh, which is shifted off Γ, lacks the crystal's symmetry. For 107 bulk crystals with that warning, the HSE06 gaps were within 0.1 eV of VASP's. Its effect on the slabs is untested.", "warnings": ["Nothing tests how far the two crystals would react in time, or whether this interface could be grown. Other faces, endings or oxygen contents can give very different values."], "caution": "Some of these results are doubtful; see the notes after them.", "substrate": {"formula": "Au2O3", "space_group": "Fdd2", "lattice_lengths_A": [10.542, 12.862, 3.847], "face": "(010)", "cells_in_the_ending": 1, "outer_planes_before_relaxing": "O, Au at 0.5 Å, O at 1.1 Å, Au at 1.6 Å", "on_the_relaxed_bare_face": "each element's outermost atom lies at a depth of 0.0 Å for O and 0.5 Å for Au", "hse06_gap_eV": 2.5, "r2scan_rvv10_gap_without_spin_orbit_coupling_eV": 1.28, "spin_orbit_coupling_included": true, "bare_ionisation_energy_eV": 7.56, "bare_electron_affinity_eV": 5.06}, "film": {"formula": "Ge2ON2", "space_group": "Cmc2_1", "lattice_lengths_A": [9.301, 5.747, 5.109], "face": "(100)", "cells_in_the_ending": 1, "outer_planes_before_relaxing": "O, Ge₂N₂ at 1.8 Å, Ge₂N₂ at 2.9 Å (the cut goes through a plane of O₂, and leaves it partly filled, with O)", "on_the_relaxed_bare_face": "each element's outermost atom lies at a depth of 0.0 Å for O, 1.5 Å for Ge and 2.1 Å for N", "note": "The lattice lengths are the unstrained crystal's, and the bare levels the strained film's.", "hse06_gap_eV": 4.46, "r2scan_rvv10_gap_without_spin_orbit_coupling_eV": 3.38, "spin_orbit_coupling_included": true, "bare_ionisation_energy_eV": 10.66, "bare_electron_affinity_eV": 6.2}, "fit": "2 cells of Ge₂ON₂(100) on 3 of Au₂O₃(010), with [011] along [103], in 60.8 Å² and 185 atoms; the film is strained by +3.2% and +0.4% in the plane and −0.4% along its normal", "values": {"valence_offset_eV": -0.55, "conduction_offset_eV": 1.41, "work_of_separation_J_per_m2": 2.32, "shortest_distance_across_A": 1.82, "interface_dipole_eV": 2.55, "alignment": "straddling (type I), with the lower conduction edge in Au₂O₃ and the higher valence edge in Au₂O₃"}, "standard_errors": {"valence_offset_eV": 0.06, "conduction_offset_eV": 0.06, "interface_dipole_eV": 0.06}, "definitions": {"valence_offset_eV": "The film's valence edge less the substrate's.", "conduction_offset_eV": "The film's conduction edge less the substrate's.", "work_of_separation_J_per_m2": "The energy to part the interface into two relaxed slabs, with the film still strained.", "shortest_distance_across_A": "The shortest distance between an atom of the substrate and one of the film.", "interface_dipole_eV": "How far joining raises the film's levels against the substrate's, from where a common vacuum level puts them.", "standard_errors": "Rough allowances for tied endings, a field in a slab, charge in r²SCAN's bands or a semimetal's gap on the k-mesh. They aren't statistical, and leave out the method's own error."}, "search": ["the learned potential PET-MAD, with D3's dispersion, relaxed 32 placings, and has a work of separation of 2.19 J/m² for this one", "Au₂O₃ ends, before relaxing and in one cell of its face, in O, Au at 0.5 Å, O at 1.1 Å, Au at 1.6 Å", "Ge₂ON₂ ends, before relaxing and in one cell of its face, in O, Ge₂N₂ at 1.8 Å, Ge₂N₂ at 2.9 Å (the cut goes through a plane of O₂, and leaves it partly filled, with O)"], "other_endings": [], "bonding": "shortest distance across 1.82 Å (Ge–O, the film's atom first); contacts within 1.17 times their covalent radii and 0.7 Å of both atoms' shortest: Ge–O 3.3 per nm² at 1.82–1.85 Å, O–Au 3.3 per nm² at 1.95–1.96 Å", "structure": {"cell_A": [[-5.77, -5.271, 0.0], [5.77, -5.271, 0.0], [0.0, 0.0, 53.76]], "symbols": "O Au O Au O O Au O Au O O Au O Au O O Au O Au O O Au O Au O O Au O Au O O Au O Au O O Au O Au O O Au O Au O O Au O Au O O Au O Au O O Au O Au O O Au O Au O O Au O Au O O Au O Au O O Au O Au O O Au O Au O O Au O Au O O Au O Au O O Au O Au O O Au O Au O O Ge Ge N N N N Ge Ge O O Ge Ge N N N N Ge Ge O O Ge Ge N N N N Ge Ge O O Ge Ge N N N N Ge Ge O O Ge Ge N N N N Ge Ge O O Ge Ge N N N N Ge Ge O O Ge Ge N N N N Ge Ge O O Ge Ge N N N N Ge Ge O", "substrate_atoms": 105, "positions_from_the_learned_potential_A": [[-2.75, -2.61, 6.68], [-1.36, -3.88, 7.19], [-0.0, -5.28, 7.46], [2.69, -6.69, 8.2], [-0.6, -2.82, 8.82], [2.38, -5.45, 9.83], [-0.05, -4.04, 10.32], [-2.64, -2.64, 10.91], [-0.03, -1.23, 11.48], [0.48, -5.08, 11.95], [-0.48, -2.44, 13.05], [0.94, -3.87, 13.52], [-1.66, -5.27, 14.11], [-0.98, -1.4, 14.7], [-2.4, -2.83, 15.17], [4.33, -5.46, 16.27], [-1.94, -4.04, 16.74], [-0.7, -2.64, 17.33], [3.83, -6.51, 17.91], [-1.44, -5.08, 18.39], [-2.4, -2.44, 19.48], [-0.98, -3.87, 19.95], [0.26, -5.27, 20.54], [2.86, -6.67, 21.13], [-0.48, -2.83, 21.6], [2.41, -5.46, 22.7], [-0.03, -4.04, 23.16], [-2.61, -2.63, 23.75], [-0.01, -1.22, 24.36], [0.44, -5.13, 24.77], [-0.45, -2.38, 25.96], [0.88, -3.94, 26.38], [-1.72, -5.38, 26.95], [-0.87, -1.31, 27.68], [-1.97, -2.94, 28.21], [1.09, -2.61, 6.68], [2.49, -3.88, 7.19], [3.84, -5.28, 7.46], [0.76, -1.42, 8.2], [-2.52, -8.09, 8.82], [-5.31, -5.45, 9.83], [3.8, -4.04, 10.32], [1.21, -2.64, 10.91], [-1.95, -6.51, 11.48], [4.33, -5.08, 11.95], [-2.4, -7.71, 13.05], [-0.98, -9.14, 13.52], [2.18, -5.27, 14.11], [-2.91, -6.67, 14.7], [1.44, -2.83, 15.17], [-3.36, -5.46, 16.27], [1.9, -4.04, 16.74], [-2.62, -7.91, 17.33], [-3.87, -6.51, 17.91], [2.41, -5.08, 18.39], [1.44, -2.44, 19.48], [2.86, -3.87, 19.95], [4.11, -5.27, 20.54], [0.94, -1.4, 21.13], [-2.4, -8.1, 21.6], [-5.29, -5.46, 22.7], [3.82, -4.03, 23.17], [1.21, -2.63, 23.76], [-1.95, -6.5, 24.34], [4.33, -5.05, 24.82], [-2.5, -7.77, 25.81], [-1.14, -9.13, 26.44], [2.12, -5.41, 26.9], [-3.15, -6.7, 27.36], [1.36, -2.86, 27.92], [-0.83, -7.88, 6.68], [0.56, -9.15, 7.19], [-3.85, -5.28, 7.46], [-1.16, -6.69, 8.2], [1.33, -8.09, 8.82], [-1.47, -5.45, 9.83], [-3.89, -4.04, 10.32], [-0.72, -7.91, 10.91], [1.9, -6.51, 11.48], [-3.36, -5.08, 11.95], [1.44, -7.71, 13.05], [-2.91, -3.87, 13.52], [-5.51, -5.27, 14.11], [0.94, -6.67, 14.7], [-0.48, -8.1, 15.17], [0.48, -5.46, 16.27], [-0.02, -9.31, 16.74], [1.22, -7.91, 17.33], [-0.02, -6.51, 17.91], [-5.29, -5.08, 18.39], [-0.48, -7.71, 19.48], [0.94, -9.14, 19.95], [-3.59, -5.27, 20.54], [-0.98, -6.67, 21.13], [1.44, -8.1, 21.6], [-1.44, -5.46, 22.7], [-3.86, -4.03, 23.18], [-0.71, -7.89, 23.73], [1.88, -6.53, 24.34], [-3.35, -5.04, 24.85], [1.41, -7.8, 25.87], [-2.85, -3.88, 26.46], [-5.58, -5.13, 26.97], [0.91, -6.8, 27.55], [-0.77, -8.14, 28.24], [-1.41, -8.19, 47.08], [-1.77, -8.46, 45.5], [2.3, -5.91, 44.86], [-1.96, -5.01, 44.93], [2.33, -7.67, 44.92], [-0.6, -7.7, 44.2], [0.88, -5.01, 44.33], [-0.69, -5.9, 43.94], [1.02, -8.48, 43.93], [1.58, -8.2, 42.29], [-1.15, -5.5, 42.29], [1.06, -8.54, 40.64], [-0.7, -5.9, 40.64], [0.92, -5.08, 40.33], [-0.56, -7.71, 40.35], [2.33, -7.71, 39.58], [-1.97, -5.07, 39.61], [2.19, -5.9, 39.3], [-1.82, -8.53, 39.29], [-1.28, -8.18, 37.65], [1.72, -5.5, 37.65], [-1.82, -8.54, 36.01], [2.19, -5.9, 36.01], [-1.97, -5.08, 35.7], [2.33, -7.71, 35.72], [-0.56, -7.71, 34.95], [0.92, -5.07, 34.98], [-0.7, -5.9, 34.66], [1.06, -8.53, 34.66], [1.67, -8.11, 33.1], [-1.15, -5.62, 33.0], [1.27, -8.57, 31.47], [-0.4, -5.9, 31.42], [1.29, -5.09, 31.54], [-0.32, -7.74, 31.08], [2.6, -7.7, 30.58], [-1.7, -5.08, 30.42], [2.31, -5.92, 30.22], [-1.49, -8.52, 29.89], [0.87, -5.75, 29.19], [-1.41, -2.92, 47.08], [-1.77, -3.18, 45.5], [-3.47, -5.91, 44.86], [3.81, -5.01, 44.93], [2.33, -2.4, 44.92], [-0.6, -2.43, 44.2], [-4.89, -5.01, 44.33], [5.08, -5.9, 43.94], [1.02, -3.21, 43.93], [1.58, -2.93, 42.29], [4.62, -5.5, 42.29], [1.06, -3.27, 40.64], [5.08, -5.9, 40.64], [-4.85, -5.08, 40.33], [-0.56, -2.44, 40.35], [2.33, -2.44, 39.58], [3.8, -5.07, 39.61], [-3.58, -5.9, 39.3], [-1.82, -3.26, 39.29], [-1.28, -2.91, 37.65], [-4.05, -5.5, 37.65], [-1.82, -3.27, 36.01], [-3.58, -5.9, 36.01], [3.8, -5.08, 35.7], [2.33, -2.44, 35.72], [-0.56, -2.44, 34.95], [-4.86, -5.07, 34.98], [5.08, -5.9, 34.66], [1.06, -3.26, 34.66], [1.52, -2.7, 33.06], [4.61, -5.65, 32.95], [1.3, -3.26, 31.41], [-0.5, -0.69, 31.33], [-4.63, -5.12, 31.3], [-0.27, -2.45, 30.8], [2.7, -2.48, 30.48], [4.07, -5.17, 30.02], [-3.31, -5.93, 30.28], [-1.69, -3.32, 29.97], [-3.92, -5.53, 28.72]], "relaxed_positions_A": [[-2.75, -2.61, 6.68], [-1.36, -3.88, 7.19], [-0.0, -5.28, 7.46], [2.69, -6.69, 8.2], [-0.6, -2.82, 8.82], [2.38, -5.45, 9.83], [-0.05, -4.04, 10.32], [-2.64, -2.64, 10.91], [-0.03, -1.23, 11.48], [0.48, -5.08, 11.95], [-0.48, -2.44, 13.05], [0.94, -3.87, 13.52], [-1.66, -5.27, 14.11], [-0.98, -1.4, 14.7], [-2.4, -2.83, 15.17], [4.33, -5.46, 16.27], [-1.94, -4.04, 16.74], [-0.7, -2.64, 17.33], [3.83, -6.51, 17.91], [-1.44, -5.08, 18.39], [-2.4, -2.44, 19.48], [-0.98, -3.87, 19.95], [0.26, -5.27, 20.54], [2.86, -6.67, 21.13], [-0.48, -2.83, 21.6], [2.41, -5.46, 22.7], [-0.03, -4.05, 23.15], [-2.62, -2.64, 23.75], [-0.02, -1.24, 24.33], [0.45, -5.13, 24.77], [-0.48, -2.45, 25.88], [0.86, -3.92, 26.36], [-1.73, -5.39, 26.97], [-0.84, -1.33, 27.65], [-1.93, -2.94, 28.2], [1.09, -2.61, 6.68], [2.49, -3.88, 7.19], [3.84, -5.28, 7.46], [0.76, -1.42, 8.2], [-2.52, -8.09, 8.82], [-5.31, -5.45, 9.83], [3.8, -4.04, 10.32], [1.21, -2.64, 10.91], [-1.95, -6.51, 11.48], [4.33, -5.08, 11.95], [-2.4, -7.71, 13.05], [-0.98, -9.14, 13.52], [2.18, -5.27, 14.11], [-2.91, -6.67, 14.7], [1.44, -2.83, 15.17], [-3.36, -5.46, 16.27], [1.9, -4.04, 16.74], [-2.62, -7.91, 17.33], [-3.87, -6.51, 17.91], [2.41, -5.08, 18.39], [1.44, -2.44, 19.48], [2.86, -3.87, 19.95], [4.11, -5.27, 20.54], [0.94, -1.4, 21.13], [-2.4, -8.1, 21.6], [-5.29, -5.46, 22.7], [3.82, -4.03, 23.16], [1.2, -2.64, 23.73], [-1.96, -6.5, 24.33], [4.34, -5.05, 24.81], [-2.5, -7.76, 25.82], [-1.14, -9.13, 26.43], [2.11, -5.38, 26.87], [-3.15, -6.7, 27.35], [1.29, -2.81, 27.89], [-0.83, -7.88, 6.68], [0.56, -9.15, 7.19], [-3.85, -5.28, 7.46], [-1.16, -6.69, 8.2], [1.33, -8.09, 8.82], [-1.47, -5.45, 9.83], [-3.89, -4.04, 10.32], [-0.72, -7.91, 10.91], [1.9, -6.51, 11.48], [-3.36, -5.08, 11.95], [1.44, -7.71, 13.05], [-2.91, -3.87, 13.52], [-5.51, -5.27, 14.11], [0.94, -6.67, 14.7], [-0.48, -8.1, 15.17], [0.48, -5.46, 16.27], [-0.02, -9.31, 16.74], [1.22, -7.91, 17.33], [-0.02, -6.51, 17.91], [-5.29, -5.08, 18.39], [-0.48, -7.71, 19.48], [0.94, -9.14, 19.95], [-3.59, -5.27, 20.54], [-0.98, -6.67, 21.13], [1.44, -8.1, 21.6], [-1.44, -5.46, 22.7], [-3.86, -4.03, 23.18], [-0.73, -7.9, 23.74], [1.89, -6.53, 24.33], [-3.35, -5.05, 24.84], [1.42, -7.8, 25.87], [-2.84, -3.87, 26.45], [-5.58, -5.14, 26.93], [0.93, -6.79, 27.54], [-0.76, -8.15, 28.23], [-1.42, -8.18, 47.07], [-1.78, -8.44, 45.49], [2.29, -5.89, 44.86], [-1.97, -5.0, 44.92], [2.32, -7.65, 44.91], [-0.61, -7.69, 44.19], [0.87, -4.99, 44.32], [-0.7, -5.89, 43.93], [1.01, -8.46, 43.92], [1.57, -8.18, 42.28], [-1.16, -5.48, 42.28], [1.05, -8.52, 40.63], [-0.7, -5.88, 40.63], [0.91, -5.06, 40.32], [-0.57, -7.7, 40.34], [2.32, -7.7, 39.57], [-1.98, -5.06, 39.6], [2.18, -5.88, 39.29], [-1.83, -8.52, 39.28], [-1.29, -8.17, 37.64], [1.71, -5.48, 37.64], [-1.83, -8.52, 36.0], [2.18, -5.88, 36.0], [-1.98, -5.06, 35.69], [2.32, -7.7, 35.71], [-0.57, -7.7, 34.94], [0.91, -5.06, 34.97], [-0.7, -5.88, 34.65], [1.05, -8.52, 34.65], [1.65, -8.07, 33.09], [-1.17, -5.59, 33.0], [1.26, -8.55, 31.46], [-0.42, -5.88, 31.42], [1.26, -5.08, 31.55], [-0.32, -7.72, 31.06], [2.6, -7.68, 30.57], [-1.71, -5.06, 30.41], [2.31, -5.9, 30.24], [-1.5, -8.51, 29.88], [0.9, -5.72, 29.17], [-1.42, -2.9, 47.07], [-1.78, -3.17, 45.49], [-3.48, -5.89, 44.86], [3.8, -5.0, 44.92], [2.32, -2.38, 44.91], [-0.61, -2.42, 44.19], [-4.9, -4.99, 44.32], [5.07, -5.89, 43.93], [1.01, -3.19, 43.92], [1.57, -2.91, 42.28], [4.61, -5.48, 42.28], [1.05, -3.25, 40.63], [5.07, -5.88, 40.63], [-4.86, -5.06, 40.32], [-0.57, -2.42, 40.34], [2.32, -2.43, 39.57], [3.79, -5.06, 39.6], [-3.59, -5.88, 39.29], [-1.83, -3.25, 39.28], [-1.29, -2.9, 37.64], [-4.06, -5.48, 37.64], [-1.83, -3.25, 36.0], [-3.59, -5.88, 36.0], [3.79, -5.06, 35.69], [2.32, -2.42, 35.71], [-0.57, -2.43, 34.94], [-4.86, -5.06, 34.97], [5.07, -5.88, 34.65], [1.05, -3.25, 34.65], [1.5, -2.66, 33.05], [4.59, -5.61, 32.94], [1.29, -3.25, 31.4], [-0.51, -0.66, 31.33], [-4.64, -5.1, 31.29], [-0.28, -2.43, 30.8], [2.68, -2.47, 30.47], [4.05, -5.13, 30.07], [-3.32, -5.92, 30.27], [-1.69, -3.3, 29.96], [-3.93, -5.52, 28.71]], "largest_force_eV_per_A": 0.028}, "notes_on_the_results": {"warnings": ["Alone, the slab of Au₂O₃ has states deep in its gap, as a face that isn't fully reconstructed does. Its bare levels, the dipole and the work may therefore be far from a real surface's, and so may the line-up where the crystals hardly bond.", "The slab of Ge₂ON₂ carries a field, by which its levels are put 0.40 eV higher at the interface than in its middle. The values are less sure for that.", "Alone, the slab of Ge₂ON₂ has states deep in its gap, as a face that isn't fully reconstructed does. Its bare levels, the dipole and the work may therefore be far from a real surface's, and so may the line-up where the crystals hardly bond."]}, "run_times": ["structure search with the learned potential PET-MAD and D3 (185 atoms): 488 s on 16 vCPUs (AMD EPYC).", "r²SCAN+rVV10 potentials and edges of a bulk crystal in our DFT code, 2 runs (10 atoms): 5 to 10 s each on 16 vCPUs (AMD EPYC).", "HSE06 band edges of a bulk crystal in our DFT code, 2 runs (10 atoms): 13 to 33 s each on 16 vCPUs (AMD EPYC).", "r²SCAN+rVV10 relaxation of a slab in our DFT code, 3 runs (80 to 185 atoms): 82 to 533 s each on 16 vCPUs (Intel Xeon).", "r²SCAN+rVV10 single point of a slab in our DFT code, 3 runs (80 to 185 atoms): 68 to 662 s each on 16 vCPUs (Intel Xeon)."]}